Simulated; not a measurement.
{"subject": "Diffusion of F as an interstitial along the (011) twin boundary of TiSi2 (C54)", "series": ["Interstitials diffusing along the (011) twin boundary of TiSi2 (C54), in which the moving element changes", "Diffusion of F as an interstitial along grain boundaries of TiSi2 (C54), in which the boundary changes"], "method": "Plane-wave PAW r²SCAN, at a cutoff of 570 eV, with no spin–orbit coupling, zero-point energy, tunnelling or entropy. The periodic cell has 192 sites and one defect, 11.2 Å from its images. Its size is fixed, as are the atoms at its second boundary, 12.0 Å away. The perfect crystal's cell has 96 sites, and meshes that are about as dense. A learned potential proposed the defect's forms and the hops between them, some of several atoms at once, within about 4.5 Å of the boundary. An optimiser of ours then relaxed on r²SCAN's forces the forms that might be lowest, and the forms and saddles of the lowest routes, aiming at 0.03 eV/Å, on 4 k-points and with a Gaussian smearing of 0.25 eV. Those runs had no spin. Hops in which atoms pass from site to site in a ring round the cell, or that take an antisite about half its width from the rest of the defect, were left out. Each relaxed hop was traced from end to end, in steps that move no atom by more than about 1 Å, so a short one may have no points but its ends and its top. No frequencies were calculated. Each energy is a single point on 22 k-points, with a search for lower electronic states, extrapolated from a smearing of 0.15 eV. There the program solves a few k-points and interpolates to the rest, and the search's trials take a coarser mesh. The other methods are such single points on r²SCAN's deciding structures, on 22 k-points, scaled to their own volume of TiSi2: PBEsol (510 eV, lengths × 0.996) and RPBE (510 eV, lengths × 1.0114). Lengths, charges and moments are r²SCAN's. A route is a chain of hops that carries F on without end, at least partly along the named direction, and its migration barrier is its highest point over that defect's lowest form. Each migration barrier counts from the lowest state in its own cell, so where the boundary binds the mover it can have a higher one than the crystal and still carry more.", "known_errors": "In random cases without a gap, a second search, twice as hard and on another potential, changed the easiest direction's value by 0.03 eV on average (2% of the mean value), and by over 0.1 eV in 4 of 32, and the other direction's by 0.02 eV on average (1% of the mean value), and by over 0.1 eV in 3 of 32. In tests, mostly of metals' grain boundaries, a new search in a cell of about twice the area changed the easiest direction's value by 0.15 eV on average (8% of the mean value), and by over 0.1 eV in 7 of 12, and the other direction's by 0.13 eV on average (6% of the mean value), and by over 0.1 eV in 3 of 11. One ordered boundary or interface at 0 K isn't a real one, which is more disordered and has many routes.", "lab_check": "Too few measurements could be compared to pass or fail our migration barriers in conducting compounds. The mean error of r²SCAN was 1.56 eV for 3 loosely measured activation energies of guests in films of TiN (205% of their size, with all of ours too high). Such measurements disagree widely, and a film may have open gaps between its grains.", "clean_boundary": {"method": "r²SCAN", "crystal": "C54", "disorientation_deg": 88.03, "energy_J_m2": 0.273, "excess_volume_A": 0.12, "work_of_separation_J_m2": 3.71, "roomiest_hole_radius_A": 2.19, "roomiest_hole_radius_in_the_bulk_A": 1.74, "repeat_in_coincidence_cells": 1, "found_by": "A search of 1,394 trials on interatomic potentials, ranked by the learned PET-MAD, varied the grains' slide, the boundary's number of atoms and its repeat, at the crystal's composition. r²SCAN relaxed the lowest candidates, and this is the lowest of those that ended soundly, or the simplest that ties with it."}, "in_the_perfect_crystal": [{"defect": "F as an interstitial", "searched": {"PET-MAD": {"starts": 33, "forms": 4, "paths": 138}, "r²SCAN": {"forms": 4, "paths": 5, "further_tops_looked_at": 2}}, "forms": [{"form": "A", "F": {"neighbours_A": {"Si": [1.73], "Ti": [1.97, 2.13]}, "next_atom_beyond_those_A": 2.63, "Voronoi_volume_A3": 11.0, "Bader_charge_e": -0.95}, "atoms_between_sites": ["F", "Si"], "host_atoms_well_off_their_sites": 1, "over_the_lowest_form_eV": {"r²SCAN": 0.0}}, {"form": "B", "F": {"neighbours_A": {"Si": [1.77, 2.11], "Ti": [2.27, 2.31]}, "next_atom_beyond_those_A": 2.72, "Voronoi_volume_A3": 11.3, "Bader_charge_e": -0.99}, "atoms_between_sites": ["F", "Si"], "host_atoms_well_off_their_sites": 1, "over_the_lowest_form_eV": {"r²SCAN": 0.03}}, {"form": "C", "F": {"neighbours_A": {"Si": [1.73], "Ti": [1.98, 2.05]}, "next_atom_beyond_those_A": 2.48, "Voronoi_volume_A3": 10.6, "Bader_charge_e": -0.96}, "over_the_lowest_form_eV": {"r²SCAN": 0.15}}], "main_hops": [{"hop": 1, "between_forms": ["B", "A"], "atoms_that_move_A": [["F", 1.55]], "F_at_the_top": {"neighbours_A": {"Si": [1.72], "Ti": [2.0]}, "next_atom_beyond_those_A": 2.35, "Voronoi_volume_A3": 11.7, "Bader_charge_e": -0.96}, "top_over_its_two_ends_eV": {"r²SCAN": [0.2, 0.23]}, "top_over_the_lowest_form_eV": {"r²SCAN": 0.23}}, {"hop": 2, "between_forms": ["C", "C"], "atoms_that_move_A": [["F", 0.88]], "F_at_the_top": {"neighbours_A": {"Si": [1.73], "Ti": [1.95]}, "next_atom_beyond_those_A": 2.38, "Voronoi_volume_A3": 10.6, "Bader_charge_e": -0.95}, "top_over_its_two_ends_eV": {"r²SCAN": [0.08, 0.08]}, "top_over_the_lowest_form_eV": {"r²SCAN": 0.23}}, {"hop": 3, "between_forms": ["A", "C"], "atoms_that_move_A": [["F", 1.51]], "F_at_the_top": {"neighbours_A": {"Ti": [1.95, 2.05], "Si": [2.04, 2.13]}, "next_atom_beyond_those_A": 2.66, "Voronoi_volume_A3": 11.2, "Bader_charge_e": -0.91}, "top_over_its_two_ends_eV": {"r²SCAN": [0.35, 0.19]}, "top_over_the_lowest_form_eV": {"r²SCAN": 0.35}}], "lowest_route_in_any_direction": {"hops_in_a_repeat": 10, "repeat_A": 8.34, "highest_hop": 3, "migration_barrier_eV": {"r²SCAN": 0.35, "PBEsol": 0.29, "RPBE": 0.27}}}], "at_the_boundary": [{"defect": "F as an interstitial", "searched": {"PET-MAD": {"starts": 84, "forms": 23, "paths": 554}, "r²SCAN": {"forms": 4, "paths": 5, "further_tops_looked_at": 20}}, "forms": [{"form": "A", "F": {"height_A": 0.64, "neighbours_A": {"Si": [1.81], "Ti": [2.02, 2.06]}, "next_atom_beyond_those_A": 2.65, "Voronoi_volume_A3": 11.4, "Bader_charge_e": -0.94}, "over_the_lowest_form_eV": {"r²SCAN": 0.0}}, {"form": "B", "F": {"height_A": 0.0, "neighbours_A": {"Si": [1.86, 1.86], "Ti": [2.01]}, "next_atom_beyond_those_A": 2.83, "Voronoi_volume_A3": 12.4, "Bader_charge_e": -1.0}, "over_the_lowest_form_eV": {"r²SCAN": 0.37}}, {"form": "C", "F": {"height_A": 1.25, "neighbours_A": {"Si": [1.79], "Ti": [2.05, 2.06]}, "next_atom_beyond_those_A": 2.57, "Voronoi_volume_A3": 11.5, "Bader_charge_e": -0.94}, "atoms_between_sites": ["F", "Si"], "host_atoms_well_off_their_sites": 1, "over_the_lowest_form_eV": {"r²SCAN": 0.59}}, {"form": "D", "F": {"height_A": 1.03, "neighbours_A": {"Si": [1.85], "Ti": [2.13, 2.21]}, "next_atom_beyond_those_A": 2.49, "Voronoi_volume_A3": 12.5, "Bader_charge_e": -0.92}, "atoms_between_sites": ["F", "Si"], "host_atoms_well_off_their_sites": 1, "over_the_lowest_form_eV": {"r²SCAN": 1.03}}], "main_hops": [{"hop": 1, "between_forms": ["C", "B"], "atoms_that_move_A": [["F", 2.41], ["Si", 0.84]], "F_at_the_top": {"height_A": 1.0, "neighbours_A": {"Ti": [1.95, 2.1], "Si": [1.99]}, "next_atom_beyond_those_A": 2.53, "Voronoi_volume_A3": 12.1, "Bader_charge_e": -0.88}, "top_over_its_two_ends_eV": {"r²SCAN": [0.37, 0.59]}, "top_over_the_lowest_form_eV": {"r²SCAN": 0.96}}, {"hop": 2, "between_forms": ["A", "B"], "atoms_that_move_A": [["F", 1.9]], "F_at_the_top": {"height_A": 0.01, "neighbours_A": {"Ti": [1.92], "Si": [2.21, 2.23]}, "next_atom_beyond_those_A": 2.53, "Voronoi_volume_A3": 11.7, "Bader_charge_e": -0.87}, "top_over_its_two_ends_eV": {"r²SCAN": [0.96, 0.6]}, "top_over_the_lowest_form_eV": {"r²SCAN": 0.96}}, {"hop": 3, "between_forms": ["D", "A"], "atoms_that_move_A": [["F", 1.93], ["Si", 0.98]], "F_at_the_top": {"height_A": 1.06, "neighbours_A": {"Si": [1.8]}, "next_atom_beyond_those_A": 2.18, "Voronoi_volume_A3": 12.3, "Bader_charge_e": -0.94}, "top_over_its_two_ends_eV": {"r²SCAN": [0.0, 1.03]}, "top_over_the_lowest_form_eV": {"r²SCAN": 1.03}}, {"hop": 4, "between_forms": ["D", "C"], "atoms_that_move_A": [["F", 1.48], ["Si", 1.34]], "F_at_the_top": {"height_A": 1.14, "neighbours_A": {"Si": [1.83], "Ti": [2.05, 2.06]}, "next_atom_beyond_those_A": 2.57, "Voronoi_volume_A3": 12.0, "Bader_charge_e": -0.93}, "top_over_its_two_ends_eV": {"r²SCAN": [0.18, 0.62]}, "top_over_the_lowest_form_eV": {"r²SCAN": 1.21}}, {"hop": 5, "between_forms": ["A", "C"], "atoms_that_move_A": [["F", 2.48], ["Si", 0.81]], "F_at_the_top": {"height_A": 1.29, "neighbours_A": {"Si": [1.83], "Ti": [2.01]}, "next_atom_beyond_those_A": 2.32, "Voronoi_volume_A3": 12.5, "Bader_charge_e": -0.93}, "top_over_its_two_ends_eV": {"r²SCAN": [1.32, 0.72]}, "top_over_the_lowest_form_eV": {"r²SCAN": 1.32}}], "lowest_route_along_[100]": {"hops_in_a_repeat": 3, "repeat_A": {"[100]": 4.78, "[01-1]": 0.0}, "highest_hop": 5, "migration_barrier_eV": {"r²SCAN": 1.32, "PBEsol": 1.36, "RPBE": 1.22}}, "lowest_route_along_[01-1]": {"hops_in_a_repeat": 8, "repeat_A": {"[100]": 0.0, "[01-1]": 5.92}, "highest_hop": 4, "migration_barrier_eV": {"r²SCAN": 1.21, "PBEsol": 1.21, "RPBE": 1.1}}}], "result": {"in the perfect crystal": {"migration_barrier_eV": {"r²SCAN": 0.35, "PBEsol": 0.29, "RPBE": 0.27}}, "along [100]": {"migration_barrier_eV": {"r²SCAN": 1.32, "PBEsol": 1.36, "RPBE": 1.22}}, "along [01-1]": {"migration_barrier_eV": {"r²SCAN": 1.21, "PBEsol": 1.21, "RPBE": 1.1}}, "segregation_energy_eV_negative_if_bound": {"r²SCAN": -1.11, "PBEsol": -1.19, "RPBE": -1.1}, "easiest_top_over_the_lowest_state_in_the_perfect_crystal_eV": {"r²SCAN": 0.1, "PBEsol": 0.02, "RPBE": -0.01}, "easiest_direction_less_the_perfect_crystal_eV": {"r²SCAN": 0.87, "PBEsol": 0.92, "RPBE": 0.83}, "agreement": "The methods agree on the sign. In r²SCAN, PBEsol and RPBE the migration barrier is higher along the boundary. They span 0.09 eV, or 10% of the largest.", "with_the_segregation_energy_counted": {"about": "That difference plus the segregation energy is the change in the activation energy of the flux that this defect carries, while it's dilute and in equilibrium with the perfect crystal. A strongly bound one soon fills its sites, and then gains less. Another defect may carry more.", "easiest_direction_less_the_perfect_crystal_eV": {"r²SCAN": -0.24, "PBEsol": -0.27, "RPBE": -0.27}, "agreement": "The methods agree on the sign. In r²SCAN, PBEsol and RPBE that flux has a lower activation energy along the boundary. They span 0.03 eV, or 11% of the largest."}, "log10_rates": {"about": "The common logarithm of (kT/h) exp(−E/kT), per second, with that migration barrier as E. The prefactor is assumed, and entropies and correlation are left out, so it may be off by a few powers of ten. It's for a defect that is already there.", "at_100_C": {"easiest direction": {"r²SCAN": -3.5, "PBEsol": -3.5, "RPBE": -2.0, "spread": 1.5}, "perfect crystal": {"r²SCAN": 8.2, "PBEsol": 9.0, "RPBE": 9.2, "spread": 1.0}}, "at_400_C": {"easiest direction": {"r²SCAN": 4.1, "PBEsol": 4.1, "RPBE": 4.9, "spread": 0.8}, "perfect crystal": {"r²SCAN": 10.5, "PBEsol": 11.0, "RPBE": 11.1, "spread": 0.6}}}}, "structures": {"of": "F as an interstitial, at the boundary, relaxed in r²SCAN", "cell_A": [[9.5577, 5.9227, 0.0], [-9.5577, 5.9227, 0.0], [0.0, 0.0, 23.9105]], "boundary_at_z_A": 11.96, "symbols": "Ti Ti Si Si Si Si Si Si Si Si Ti Ti Si Si Si Si Si Si Si Si Ti Ti Si Si Si Si Si Si Si Si Ti Ti Si Si Si Si Si Si Si Si Ti Ti Si Si Si Si Ti Ti Si Si Si Si Ti Ti Si Si Si Si Ti Ti Si Si Si Si Ti Ti Si Si Si Si Ti Ti Si Si Si Si Ti Ti Ti Ti Si Si Si Si Ti Ti Si Si Si Si Ti Ti Si Si Si Si Ti Ti Si Si Si Si Ti Ti Si Si Si Si Ti Ti Si Si Si Si Ti Ti Ti Ti Si Si Si Si Ti Ti Si Si Si Si Ti Ti Si Si Si Si Ti Ti Si Si Si Si Ti Ti Si Si Si Si Ti Ti Si Si Si Si Ti Ti Ti Ti Si Si Si Si Ti Ti Si Si Si Si Ti Ti Si Si Si Si Ti Ti Si Si Si Si Ti Ti Si Si Si Si Ti Ti Si Si Si Si Ti Ti F", "lowest_form_A": [[-4.14, 10.6, 0.0], [-0.64, 7.63, 0.0], [-1.78, 11.53, 1.15], [-3.0, 8.57, 1.15], [-0.6, 9.53, 1.99], [-4.18, 6.57, 1.99], [-0.6, 9.53, 21.92], [-4.18, 6.57, 21.92], [-3.0, 8.57, 22.76], [-1.78, 11.53, 22.76], [0.64, 4.67, 0.0], [4.14, 1.71, 0.0], [3.0, 5.61, 1.15], [1.78, 2.65, 1.15], [4.18, 3.61, 1.99], [0.6, 0.65, 1.99], [4.18, 3.61, 21.92], [0.6, 0.65, 21.92], [1.78, 2.65, 22.76], [3.0, 5.61, 22.76], [0.64, 10.6, 0.0], [4.14, 7.63, 0.0], [3.0, 11.53, 1.15], [1.78, 8.57, 1.15], [4.18, 9.53, 1.99], [0.6, 6.57, 1.99], [4.18, 9.53, 21.92], [0.6, 6.57, 21.92], [1.78, 8.57, 22.76], [3.0, 11.53, 22.76], [5.42, 10.6, 0.0], [8.92, 7.63, 0.0], [7.78, 11.53, 1.15], [6.56, 8.57, 1.15], [8.95, 9.53, 1.99], [5.38, 6.57, 1.99], [8.95, 9.53, 21.92], [5.38, 6.57, 21.92], [6.56, 8.57, 22.76], [7.78, 11.53, 22.76], [-1.78, 7.5, 3.02], [-3.0, 10.46, 3.02], [-4.19, 8.43, 3.97], [-0.6, 11.39, 3.97], [-1.79, 9.44, 5.02], [-3.0, 6.48, 5.01], [-0.61, 7.4, 5.97], [-4.19, 10.36, 5.97], [-1.8, 11.28, 6.93], [-3.0, 8.32, 6.92], [-4.2, 6.36, 7.95], [-0.6, 9.33, 7.96], [-3.02, 10.27, 8.93], [-1.8, 7.31, 8.93], [-4.22, 8.18, 9.8], [-0.62, 11.19, 9.95], [-1.75, 9.22, 10.81], [-3.02, 6.19, 10.79], [-0.64, 7.17, 11.95], [-4.15, 10.2, 11.88], [-2.74, 5.97, 13.11], [-1.66, 9.27, 13.14], [-4.11, 8.07, 14.39], [-0.56, 11.23, 13.97], [-2.97, 10.3, 15.02], [-1.78, 7.3, 14.96], [-0.58, 9.34, 15.94], [-4.18, 6.24, 16.0], [-2.98, 8.32, 17.0], [-1.78, 11.29, 16.99], [-4.18, 10.37, 17.94], [-0.6, 7.4, 17.94], [-2.99, 6.47, 18.89], [-1.78, 9.45, 18.9], [-0.58, 11.39, 19.94], [-4.19, 8.43, 19.93], [-1.78, 7.5, 20.88], [-3.0, 10.46, 20.89], [3.0, 1.58, 3.03], [1.78, 4.53, 3.02], [0.58, 2.51, 3.98], [4.18, 5.47, 3.97], [2.98, 3.52, 5.01], [1.78, 0.56, 5.01], [4.17, 1.47, 5.96], [0.59, 4.44, 5.97], [2.97, 5.37, 6.92], [1.78, 2.39, 6.92], [0.58, 0.45, 7.96], [4.15, 3.42, 7.94], [1.76, 4.35, 8.91], [2.98, 1.37, 8.92], [0.58, 2.32, 9.94], [4.16, 5.29, 9.93], [2.99, 3.29, 10.79], [1.71, 0.31, 10.77], [4.05, 1.16, 11.84], [0.62, 4.2, 11.94], [1.79, 0.31, 13.09], [2.89, 3.27, 13.09], [0.6, 2.3, 13.95], [4.18, 5.23, 13.94], [1.77, 4.35, 15.01], [3.03, 1.39, 14.97], [4.15, 3.5, 15.94], [0.61, 0.45, 15.95], [1.8, 2.4, 16.99], [2.97, 5.39, 17.01], [0.6, 4.44, 17.94], [4.19, 1.48, 17.93], [1.8, 0.56, 18.89], [3.0, 3.52, 18.9], [4.19, 5.47, 19.94], [0.6, 2.5, 19.94], [3.0, 1.57, 20.89], [1.78, 4.53, 20.89], [3.0, 7.5, 3.02], [1.77, 10.46, 3.02], [0.58, 8.43, 3.98], [4.18, 11.39, 3.97], [2.98, 9.44, 5.01], [1.78, 6.48, 5.01], [4.17, 7.4, 5.96], [0.59, 10.36, 5.97], [2.98, 11.28, 6.92], [1.77, 8.32, 6.92], [0.57, 6.38, 7.97], [4.18, 9.32, 7.95], [1.76, 10.26, 8.91], [2.98, 7.31, 8.91], [0.59, 8.23, 9.95], [4.14, 11.15, 9.92], [2.98, 9.18, 10.8], [1.76, 6.23, 10.79], [4.14, 7.16, 11.95], [0.64, 10.13, 11.95], [1.78, 6.22, 13.1], [3.01, 9.2, 13.11], [0.62, 8.22, 13.95], [4.22, 11.19, 13.94], [1.8, 10.26, 14.99], [3.0, 7.3, 14.98], [4.19, 9.31, 15.96], [0.59, 6.38, 15.95], [1.79, 8.32, 16.98], [3.0, 11.28, 16.99], [0.6, 10.36, 17.94], [4.19, 7.4, 17.95], [1.78, 6.48, 18.9], [2.99, 9.44, 18.9], [4.19, 11.39, 19.93], [0.59, 8.43, 19.93], [3.0, 7.5, 20.89], [1.78, 10.46, 20.89], [7.78, 7.5, 3.03], [6.55, 10.46, 3.02], [5.36, 8.43, 3.97], [8.96, 11.39, 3.97], [7.76, 9.44, 5.01], [6.56, 6.48, 5.01], [8.95, 7.4, 5.97], [5.37, 10.36, 5.97], [7.76, 11.29, 6.92], [6.56, 8.32, 6.92], [5.36, 6.37, 7.96], [8.95, 9.34, 7.96], [6.54, 10.26, 8.91], [7.77, 7.31, 8.91], [5.36, 8.23, 9.94], [8.94, 11.19, 9.94], [7.77, 9.18, 10.78], [6.57, 6.27, 10.79], [8.92, 7.17, 11.95], [5.4, 10.13, 11.93], [6.56, 6.23, 13.1], [7.78, 9.19, 13.1], [5.37, 8.22, 13.94], [9.02, 11.15, 13.99], [6.57, 10.19, 15.03], [7.78, 7.31, 14.98], [8.98, 9.32, 15.96], [5.36, 6.38, 15.95], [6.58, 8.3, 17.0], [7.78, 11.26, 17.0], [5.38, 10.34, 17.95], [8.98, 7.39, 17.94], [6.58, 6.48, 18.9], [7.78, 9.43, 18.9], [8.97, 11.39, 19.94], [5.38, 8.42, 19.94], [7.78, 7.5, 20.89], [6.56, 10.45, 20.89], [5.51, 2.35, 12.6]], "top_of_the_easiest_route_A": [[-4.14, 10.6, 0.0], [-0.64, 7.63, 0.0], [-1.78, 11.53, 1.15], [-3.0, 8.57, 1.15], [-0.6, 9.53, 1.99], [-4.18, 6.57, 1.99], [-0.6, 9.53, 21.92], [-4.18, 6.57, 21.92], [-3.0, 8.57, 22.76], [-1.78, 11.53, 22.76], [0.64, 4.67, 0.0], [4.14, 1.71, 0.0], [3.0, 5.61, 1.15], [1.78, 2.65, 1.15], [4.18, 3.61, 1.99], [0.6, 0.65, 1.99], [4.18, 3.61, 21.92], [0.6, 0.65, 21.92], [1.78, 2.65, 22.76], [3.0, 5.61, 22.76], [0.64, 10.6, 0.0], [4.14, 7.63, 0.0], [3.0, 11.53, 1.15], [1.78, 8.57, 1.15], [4.18, 9.53, 1.99], [0.6, 6.57, 1.99], [4.18, 9.53, 21.92], [0.6, 6.57, 21.92], [1.78, 8.57, 22.76], [3.0, 11.53, 22.76], [5.42, 10.6, 0.0], [8.92, 7.63, 0.0], [7.78, 11.53, 1.15], [6.56, 8.57, 1.15], [8.95, 9.53, 1.99], [5.38, 6.57, 1.99], [8.95, 9.53, 21.92], [5.38, 6.57, 21.92], [6.56, 8.57, 22.76], [7.78, 11.53, 22.76], [-1.78, 7.5, 3.02], [-3.0, 10.46, 3.02], [-4.19, 8.42, 3.97], [-0.59, 11.39, 3.97], [-1.79, 9.43, 5.01], [-3.0, 6.48, 5.01], [-0.6, 7.39, 5.96], [-4.18, 10.36, 5.97], [-1.79, 11.28, 6.91], [-2.99, 8.31, 6.92], [-4.2, 6.36, 7.97], [-0.6, 9.31, 7.95], [-3.02, 10.27, 8.87], [-1.79, 7.28, 8.93], [-4.2, 8.27, 9.95], [-0.59, 11.22, 9.9], [-1.7, 9.24, 10.66], [-3.13, 6.23, 10.79], [-0.56, 7.11, 11.88], [-4.18, 10.12, 11.94], [-2.24, 5.4, 12.79], [-1.85, 9.76, 12.87], [-4.35, 8.32, 14.05], [-0.5, 11.23, 14.07], [-3.02, 10.32, 15.02], [-1.79, 7.24, 15.01], [-0.61, 9.31, 15.9], [-4.18, 6.39, 15.88], [-2.99, 8.33, 16.98], [-1.78, 11.28, 17.0], [-4.18, 10.37, 17.94], [-0.6, 7.4, 17.94], [-2.99, 6.49, 18.89], [-1.79, 9.44, 18.9], [-0.59, 11.38, 19.94], [-4.19, 8.43, 19.94], [-1.78, 7.5, 20.89], [-3.0, 10.46, 20.89], [3.0, 1.57, 3.02], [1.78, 4.53, 3.02], [0.59, 2.5, 3.97], [4.19, 5.46, 3.97], [2.99, 3.51, 5.01], [1.78, 0.55, 5.01], [4.18, 1.47, 5.97], [0.59, 4.43, 5.96], [2.98, 5.35, 6.91], [1.79, 2.4, 6.92], [0.59, 0.45, 7.95], [4.17, 3.4, 7.95], [1.76, 4.33, 8.91], [2.99, 1.38, 8.93], [0.59, 2.29, 9.95], [4.17, 5.26, 9.92], [2.97, 3.27, 10.79], [1.77, 0.29, 10.79], [4.11, 1.26, 11.93], [0.57, 4.23, 11.96], [1.8, 0.3, 13.09], [2.95, 3.28, 13.1], [0.59, 2.28, 13.94], [4.17, 5.26, 13.97], [1.78, 4.33, 15.01], [2.98, 1.39, 14.99], [4.15, 3.42, 15.98], [0.62, 0.47, 16.0], [1.8, 2.4, 17.01], [2.98, 5.37, 17.01], [0.6, 4.44, 17.95], [4.19, 1.47, 17.93], [1.79, 0.55, 18.9], [3.0, 3.52, 18.9], [4.19, 5.47, 19.94], [0.59, 2.5, 19.94], [3.0, 1.57, 20.89], [1.78, 4.53, 20.89], [3.0, 7.5, 3.02], [1.78, 10.46, 3.02], [0.59, 8.43, 3.97], [4.19, 11.39, 3.97], [2.99, 9.44, 5.01], [1.78, 6.47, 5.01], [4.17, 7.4, 5.96], [0.6, 10.36, 5.96], [2.98, 11.28, 6.92], [1.78, 8.31, 6.9], [0.59, 6.36, 7.95], [4.18, 9.33, 7.96], [1.77, 10.25, 8.9], [2.99, 7.3, 8.9], [0.63, 8.19, 9.91], [4.14, 11.16, 9.93], [2.98, 9.18, 10.79], [1.81, 6.19, 10.78], [4.15, 7.15, 11.94], [0.6, 10.12, 11.95], [1.84, 6.19, 13.1], [3.0, 9.2, 13.1], [0.7, 8.21, 13.95], [4.23, 11.21, 13.91], [1.8, 10.28, 15.0], [2.99, 7.31, 14.99], [4.19, 9.35, 15.94], [0.64, 6.41, 16.0], [1.81, 8.35, 17.0], [3.0, 11.29, 16.99], [0.59, 10.36, 17.93], [4.18, 7.41, 17.95], [1.78, 6.48, 18.9], [3.0, 9.45, 18.91], [4.2, 11.4, 19.94], [0.59, 8.44, 19.93], [3.0, 7.5, 20.89], [1.78, 10.46, 20.89], [7.78, 7.5, 3.02], [6.56, 10.46, 3.02], [5.37, 8.43, 3.97], [8.96, 11.39, 3.97], [7.77, 9.44, 5.01], [6.56, 6.48, 5.01], [8.96, 7.4, 5.96], [5.37, 10.36, 5.97], [7.76, 11.27, 6.92], [6.56, 8.32, 6.91], [5.36, 6.38, 7.95], [8.96, 9.32, 7.96], [6.55, 10.26, 8.91], [7.76, 7.29, 8.89], [5.36, 8.21, 9.93], [8.95, 11.16, 9.91], [7.77, 9.15, 10.78], [6.54, 6.22, 10.78], [8.91, 7.12, 11.94], [5.37, 10.07, 11.9], [6.52, 6.27, 13.1], [7.69, 8.99, 13.1], [5.33, 8.24, 13.97], [9.14, 11.16, 14.16], [6.58, 10.25, 15.0], [7.77, 7.29, 15.02], [8.97, 9.29, 15.97], [5.35, 6.38, 15.96], [6.56, 8.32, 17.0], [7.77, 11.26, 17.01], [5.38, 10.37, 17.94], [8.96, 7.4, 17.96], [6.56, 6.48, 18.9], [7.77, 9.44, 18.9], [8.97, 11.39, 19.94], [5.37, 8.43, 19.94], [7.78, 7.5, 20.89], [6.56, 10.46, 20.89], [-1.99, 7.95, 13.09]]}, "notes_on_the_results": {"doubts": ["For F as an interstitial, in the perfect crystal: its lowest form also has Si of the clean cell over 0.7 Å from any site, as when the guest pushes an atom aside or takes its place."]}, "run_times": ["search for forms and paths on the learned potential PET-MAD (193 atoms): 8,190 s on 16 vCPUs (AMD EPYC).", "r²SCAN relaxations of forms, paths and saddles in the DFT code, 18 runs (193 atoms): 141 to 2,081 s each on 16 vCPUs (AMD EPYC, AMD EPYC 9755, Intel Xeon, Intel Xeon 6975P-C, Intel Xeon Platinum 8175M).", "search for forms and paths on the learned potential PET-MAD, 14 runs (97 to 193 atoms): 3 to 1,504 s each on 8 vCPUs (AMD EPYC, Intel Xeon).", "r²SCAN single point, with a search for lower electronic states, in the DFT code, 9 runs (193 atoms): 45 to 61 s each on one H100.", "PBEsol stresses of the perfect crystal, for its lattice, in the DFT code (6 atoms): 76 s on 16 vCPUs (AMD EPYC).", "PBEsol single point, with a search for lower electronic states, in the DFT code, 4 runs (192 to 193 atoms): 29 to 34 s each on one H100.", "RPBE stresses of the perfect crystal, for its lattice, in the DFT code (6 atoms): 59 s on 16 vCPUs (AMD EPYC).", "RPBE single point, with a search for lower electronic states, in the DFT code, 4 runs (192 to 193 atoms): 26 to 29 s each on one H100.", "r²SCAN single point, with a search for lower electronic states, in the DFT code (192 atoms): 972 s on 16 vCPUs (AMD EPYC).", "r²SCAN relaxations of forms, paths and saddles in the DFT code, 10 runs (97 atoms): 222 to 778 s each on 8 vCPUs (AMD EPYC, AMD EPYC 9755, Intel Xeon, Intel Xeon 6975P-C).", "r²SCAN single point, with a search for lower electronic states, in the DFT code, 7 runs (96 to 97 atoms): 511 to 1,112 s each on 8 vCPUs (AMD EPYC 9755, Intel Xeon).", "PBEsol single point, with a search for lower electronic states, in the DFT code, 4 runs (96 to 97 atoms): 291 to 343 s each on 8 vCPUs (AMD EPYC, Intel Xeon).", "RPBE single point, with a search for lower electronic states, in the DFT code, 4 runs (96 to 97 atoms): 208 to 303 s each on 8 vCPUs (AMD EPYC, Intel Xeon)."]}